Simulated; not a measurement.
{"formula": "CsWAsO6", "space_group": "Ima2", "property": "effective masses", "method": {"name": "r²SCAN without spin–orbit coupling or phonons, as the bare bands' conductivity masses, averaged over each edge's carriers at 300 K", "program": "The DFT code and BoltzTraP2 26.3.1", "known_error": "In our tests against HSE06 with spin–orbit coupling, r²SCAN's mean masses were 8% off for the electrons of 12 semiconductors and 13% off for the holes of nine, which were mostly too light."}, "notes": ["A carrier's mass is the harmonic mean over directions.", "The distance to the next band is the least at one k-point, among the states within 0.1 eV of the edge.", "Coordinates of k are in the reciprocal axes of the conventional cell.", "The remaining notes are on the crystal's structure and ground state.", "The gap in r²SCAN is typically 20 to 30% too narrow, by our tests."], "structure": {"cell": {"a": 6.803, "b": 9.901, "c": 7.295}, "sites": [["Cs", "4b", 0.25, 0.132, 0], ["W", "4b", 0.25, 0.7426, 0.2614], ["As", "4a", 0, 0, 0.4897], ["O", "4b", 0.25, 0.064, 0.4894], ["O", "4b", 0.25, 0.6779, 0.4933], ["O", "8c", 0.0543, 0.6262, 0.813], ["O", "8c", 0.0548, 0.6246, 0.169]], "relaxed_in": "r²SCAN", "starting_structure": "a guess, made by putting other elements into another crystal's structure, and relaxing or resizing it with learned potentials"}, "values": {"electron_mass_mₑ": 1.4, "electron_masses_by_direction_mₑ": {"along b": 1.1, "along a": 1.3, "along c": 2.4}, "electron_density_of_states_mass_mₑ": 1.4, "effective_density_of_conduction_states_at_300_K_per_cm3": 4.1e+19, "conduction_bottom_at": "Γ", "distance_to_the_next_conduction_band_eV": 0.71, "hole_mass_mₑ": 2.8, "hole_masses_by_direction_mₑ": {"along b": 2.1, "along a": 3.2, "along c": 3.5}, "hole_density_of_states_mass_mₑ": 3.0, "effective_density_of_valence_states_at_300_K_per_cm3": 1.3e+20, "valence_top_at": "zone-boundary point k = (0, 1, 0)", "distance_to_the_next_valence_band_eV": 0.15}, "ground_state": {"method": "r²SCAN", "program": "dft", "energy_above_hull_meV_per_atom": 10, "magnetic_order": "none"}, "run_times": {"this_property": ["r²SCAN single point with band energies, 5 runs (18 atoms, 48 k-points): from 12 s (bands at 46 k-points) to 83 s (bands at 320 k-points) on 16 vCPUs (Intel Xeon), summing to 3.5 min.", "BoltzTraP2, band interpolation and Boltzmann transport (18 atoms, 4 bands, 540 irreducible k-points): 6 s on 4 vCPUs (AMD EPYC).", "Together these used 56 vCPU-minutes."]}}